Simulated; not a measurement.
{"material": "Pm-3m K₃OI(100) on Fm-3m YN(100)", "family": "junctions of semiconductors and insulators", "design": {"substrate": "YN", "film": "K3OI", "fit": 1}, "method": "One abrupt interface between two stoichiometric slabs in vacuum, at 0 K, with the film strained to the substrate. Indices are on the axes of each space group's standard setting. Each crystal was relaxed beforehand in r²SCAN+rVV10 in VASP. The learned potential PET-MAD ranked its faces and endings, and with D3 chose the arrangement, and but for magnetic metals and some other magnets set the film's thinning and inner displacements and each slab's far face, which DFT holds as they are. r²SCAN+rVV10 in our DFT code (PAW, 480 eV, dipole correction) relaxed up to 6 Å on each side of the interface, and the same atoms of each slab alone, for up to three pairs of endings. The values are those of the pair with the highest work of separation less the cost of its two cuts, which is the potential's less what the bare slabs gain in DFT. Band edges are those of the unstrained bulk crystals in HSE06, plus any spin–orbit shift from r²SCAN in VASP, lined up by the atoms' potentials in each slab's middle, and followed to the interface along any field there.", "check_against_measurements": {"summary": "The valence offsets were compared with published measurements on 103 pairs, whatever face was measured, and the conduction offsets on 40, many of them derived from measured gaps. They were 0.91 and 0.93 eV off (root mean square). Half of the valence offsets were within 0.38 eV, but 19 missed by over 1 eV, and the worst by 3.9 eV. Sorted afterwards, those with a face that is said to be made neutral by a partly filled plane, or with a warning of a field, did no better than predicting no change, and those with a gap of over 6 eV were about 1.2 eV off. The work and the dipole are unchecked. About a fifth of the library was added after this comparison: most of its magnets, ordered alloys and semimetals, every crystal of over 24 atoms, and those with Pr, Nd or a noble gas.", "properties": {"valence offset": {"bar": "missed, with a mean error in a change of 0.92 eV, against a bar of 0.35 and 1.76 for predicting no change", "least_change_taken_as_resolved": "0.95 eV"}, "conduction offset": {"bar": "missed, with a mean error in a change of 0.70 eV, against a bar of 0.35 and 1.42 for predicting no change", "least_change_taken_as_resolved": "0.95 eV"}}}, "known_limit": "Our DFT code often warns that a k-mesh, which is shifted off Γ, lacks the crystal's symmetry. For 107 bulk crystals with that warning, the HSE06 gaps were within 0.1 eV of VASP's. Its effect on the slabs is untested.", "warnings": ["Nothing tests how far the two crystals would react in time, or whether this interface could be grown. Other faces, endings or oxygen contents can give very different values."], "caution": "Some of these results are doubtful; see the notes after them.", "substrate": {"formula": "YN", "space_group": "Fm-3m", "lattice_lengths_A": [4.887, 4.887, 4.887], "face": "(100)", "cells_in_the_ending": 1, "outer_planes_before_relaxing": "YN, YN at 2.4 Å", "on_the_relaxed_bare_face": "each element's outermost atom lies at a depth of 0.0 Å for Y and 0.0 Å for N", "hse06_gap_eV": 1.06, "r2scan_rvv10_gap_without_spin_orbit_coupling_eV": 0.55, "spin_orbit_coupling_included": true, "bare_ionisation_energy_eV": 3.98, "bare_electron_affinity_eV": 2.92}, "film": {"formula": "K3OI", "space_group": "Pm-3m", "lattice_lengths_A": [5.258, 5.258, 5.258], "face": "(100)", "cells_in_the_ending": 1, "outer_planes_before_relaxing": "K₂O, KI at 2.6 Å", "on_the_relaxed_bare_face": "each element's outermost atom lies at a depth of 0.0 Å for K, 0.1 Å for O and 2.6 Å for I", "note": "The lattice lengths are the unstrained crystal's, and the bare levels the strained film's.", "hse06_gap_eV": 2.36, "r2scan_rvv10_gap_without_spin_orbit_coupling_eV": 1.57, "spin_orbit_coupling_included": true, "bare_ionisation_energy_eV": 3.55, "bare_electron_affinity_eV": 1.2}, "fit": "2 cells of K₃OI(100) on 5 of YN(100), with [01-1] along [01-3], in 59.7 Å² and 140 atoms; the film is strained by +3.9% and +3.9% in the plane and −1.4% along its normal", "values": {"valence_offset_eV": -1.56, "conduction_offset_eV": -0.27, "work_of_separation_J_per_m2": 0.84, "shortest_distance_across_A": 2.19, "interface_dipole_eV": -1.99, "alignment": "staggered (type II), with the lower conduction edge in K₃OI and the higher valence edge in YN"}, "standard_errors": {}, "definitions": {"valence_offset_eV": "The film's valence edge less the substrate's.", "conduction_offset_eV": "The film's conduction edge less the substrate's.", "work_of_separation_J_per_m2": "The energy to part the interface into two relaxed slabs, with the film still strained.", "shortest_distance_across_A": "The shortest distance between an atom of the substrate and one of the film.", "interface_dipole_eV": "How far joining raises the film's levels against the substrate's, from where a common vacuum level puts them."}, "search": ["the learned potential PET-MAD, with D3's dispersion, relaxed 32 placings of 2 pairs of endings, and has a work of separation of 0.95 J/m² for this one", "YN ends, before relaxing and in one cell of its face, in YN, YN at 2.4 Å", "K₃OI ends, before relaxing and in one cell of its face, in K₂O, KI at 2.6 Å"], "other_endings": ["in the same DFT with K₃OI ending in KI, K₂O at 2.6 Å, which ranks 0.56 J/m² behind: valence offset −0.05 eV, conduction offset +1.24 eV, dipole −0.57 eV and work of separation 0.28 J/m², with a bare ionisation energy of 3.47 eV for K₃OI and K–N nearest across (its joined cell's furthest atom, of I, moved 0.24 Å; less sure, for a field in a slab)"], "bonding": "shortest distance across 2.19 Å (O–Y, the film's atom first); contacts within 1.17 times their covalent radii and 0.7 Å of both atoms' shortest: O–Y 3.4 per nm² at 2.19–2.30 Å, K–N 6.7 per nm² at 2.75–2.92 Å", "structure": {"cell_A": [[3.455, 6.911, 0.0], [-6.911, 3.455, 0.0], [0.0, 0.0, 56.0]], "symbols": "Y N Y N Y N Y N Y N Y N Y N Y N Y N Y N Y N Y N Y N Y N Y N Y N Y N Y N Y N Y N Y N Y N Y N Y N Y N Y N Y N Y N Y N Y N Y N Y N Y N Y N Y N Y N Y N Y N Y N Y N Y N Y N Y N Y N Y N Y N Y N Y N Y N Y N K I K K O K I K K O K I K K O K I K K O K I K K O K I K K O K I K K O K I K K O", "substrate_atoms": 100, "positions_from_the_learned_potential_A": [[-1.73, 5.18, 6.56], [-0.0, 6.91, 6.59], [-3.45, 3.46, 8.94], [-1.73, 5.18, 8.92], [-1.73, 5.18, 11.39], [-0.0, 3.46, 11.39], [-0.0, 6.91, 13.83], [-1.73, 5.18, 13.83], [-1.73, 5.18, 16.28], [-3.46, 6.91, 16.28], [-3.46, 3.46, 18.72], [-1.73, 5.18, 18.72], [-1.73, 5.18, 21.16], [-0.0, 3.46, 21.16], [-3.46, 3.46, 23.61], [-1.73, 5.18, 23.61], [-1.69, 5.21, 26.06], [-3.45, 6.92, 26.07], [-3.45, 3.46, 28.34], [-1.77, 5.17, 28.47], [-1.73, 8.64, 6.56], [-3.46, 3.45, 6.59], [-3.45, 6.91, 8.94], [-1.73, 8.64, 8.92], [-1.73, 8.64, 11.39], [-0.0, 6.91, 11.39], [-3.46, 3.46, 13.83], [-1.73, 8.64, 13.83], [-1.73, 8.64, 16.28], [-3.46, 10.37, 16.28], [-3.46, 6.91, 18.72], [-1.73, 8.64, 18.72], [-1.73, 8.64, 21.16], [-0.0, 6.91, 21.16], [-3.46, 6.91, 23.61], [-1.73, 8.64, 23.61], [-1.73, 8.63, 26.08], [-0.0, 0.0, 25.99], [-3.48, 6.92, 28.34], [-1.71, 8.64, 28.45], [-5.18, 5.18, 6.56], [-3.46, 6.91, 6.59], [-6.91, 3.46, 8.94], [-5.19, 5.18, 8.92], [-5.18, 5.18, 11.39], [-3.46, 3.46, 11.39], [-3.46, 6.91, 13.83], [-5.18, 5.18, 13.83], [-5.18, 5.18, 16.28], [-0.0, 3.46, 16.28], [0.0, 0.0, 18.72], [-5.18, 5.18, 18.72], [-5.18, 5.18, 21.16], [-3.46, 3.46, 21.16], [0.0, 0.0, 23.61], [-5.18, 5.18, 23.61], [-5.22, 5.15, 26.05], [-0.01, 3.46, 26.09], [-6.84, 3.46, 28.79], [-5.14, 5.22, 28.39], [1.73, 5.18, 6.56], [3.45, 6.91, 6.59], [0.0, 3.46, 8.94], [1.72, 5.18, 8.92], [1.73, 5.18, 11.39], [-3.46, 6.91, 11.39], [-3.46, 10.37, 13.83], [1.73, 5.18, 13.83], [1.73, 5.18, 16.28], [-0.0, 6.91, 16.28], [-0.0, 3.46, 18.72], [1.73, 5.18, 18.72], [1.73, 5.18, 21.16], [-3.46, 6.91, 21.16], [-0.0, 3.46, 23.61], [1.73, 5.18, 23.61], [1.73, 5.25, 26.1], [-0.0, 6.9, 26.0], [0.01, 3.44, 28.37], [1.71, 5.13, 28.46], [-1.73, 1.73, 6.56], [-0.0, 3.45, 6.59], [0.0, 6.91, 8.94], [-1.73, 1.73, 8.92], [-1.73, 1.73, 11.39], [3.46, 6.91, 11.39], [-0.0, 3.46, 13.83], [-1.73, 1.73, 13.83], [-1.73, 1.73, 16.28], [-3.46, 3.46, 16.28], [-0.0, 6.91, 18.72], [-1.73, 1.73, 18.72], [-1.73, 1.73, 21.16], [3.46, 6.91, 21.16], [-0.0, 6.91, 23.61], [-1.73, 1.73, 23.61], [-1.73, 1.66, 26.1], [-3.46, 3.46, 26.07], [-0.04, 6.9, 28.8], [-1.74, 1.79, 28.49], [-5.57, 4.56, 49.44], [-2.12, 2.84, 49.29], [0.48, 3.71, 46.89], [2.21, 7.16, 46.89], [-5.56, 4.57, 46.96], [-5.57, 4.57, 44.34], [-2.11, 2.84, 44.34], [0.47, 3.7, 41.75], [2.21, 7.16, 41.75], [-5.56, 4.57, 41.75], [-5.57, 4.57, 39.16], [-2.11, 2.84, 39.16], [0.47, 3.7, 36.56], [2.21, 7.16, 36.56], [-5.56, 4.57, 36.56], [-5.72, 4.54, 34.0], [-2.26, 3.06, 34.2], [-1.63, 1.6, 31.29], [1.76, 5.1, 31.28], [-6.81, 3.44, 30.93], [-0.38, 6.29, 49.44], [-3.84, 8.02, 49.29], [-1.25, 8.89, 46.89], [-2.97, 5.43, 46.89], [-0.38, 6.29, 46.96], [-0.38, 6.3, 44.34], [-3.84, 8.02, 44.34], [-1.26, 8.89, 41.75], [-2.97, 5.43, 41.75], [-0.38, 6.3, 41.75], [-0.38, 6.3, 39.16], [-3.84, 8.02, 39.16], [-1.26, 8.89, 36.56], [-2.97, 5.43, 36.56], [-0.38, 6.3, 36.56], [-0.27, 6.38, 34.03], [-3.69, 7.79, 34.2], [-1.45, 8.96, 31.49], [-2.22, 5.37, 31.27], [-0.16, 6.78, 31.03]], "relaxed_positions_A": [[-1.73, 5.18, 6.56], [-0.0, 6.91, 6.59], [-3.45, 3.46, 8.94], [-1.73, 5.18, 8.92], [-1.73, 5.18, 11.39], [0.0, 3.46, 11.39], [0.0, 6.91, 13.83], [-1.73, 5.18, 13.83], [-1.73, 5.18, 16.28], [-3.46, 6.91, 16.28], [-3.46, 3.46, 18.72], [-1.73, 5.18, 18.72], [-1.73, 5.18, 21.16], [0.0, 3.46, 21.16], [-3.46, 3.46, 23.61], [-1.73, 5.18, 23.61], [-1.69, 5.21, 26.03], [-3.44, 6.92, 26.06], [-3.44, 3.46, 28.32], [-1.76, 5.16, 28.45], [-1.73, 8.64, 6.56], [-3.46, 3.45, 6.59], [-3.45, 6.91, 8.94], [-1.73, 8.64, 8.92], [-1.73, 8.64, 11.39], [0.0, 6.91, 11.39], [-3.46, 3.46, 13.83], [-1.73, 8.64, 13.83], [-1.73, 8.64, 16.28], [-3.46, 10.37, 16.28], [-3.46, 6.91, 18.72], [-1.73, 8.64, 18.72], [-1.73, 8.64, 21.16], [0.0, 6.91, 21.16], [-3.46, 6.91, 23.61], [-1.73, 8.64, 23.61], [-1.73, 8.64, 26.06], [-0.0, 0.01, 26.0], [-3.48, 6.92, 28.32], [-1.71, 8.63, 28.47], [-5.18, 5.18, 6.56], [-3.46, 6.91, 6.59], [-6.91, 3.46, 8.94], [-5.19, 5.18, 8.92], [-5.18, 5.18, 11.39], [-3.46, 3.46, 11.39], [-3.46, 6.91, 13.83], [-5.18, 5.18, 13.83], [-5.18, 5.18, 16.28], [0.0, 3.46, 16.28], [0.0, 0.0, 18.72], [-5.18, 5.18, 18.72], [-5.18, 5.18, 21.16], [-3.46, 3.46, 21.16], [0.0, 0.0, 23.61], [-5.18, 5.18, 23.61], [-5.22, 5.16, 26.03], [-0.01, 3.45, 26.08], [-6.84, 3.47, 28.77], [-5.14, 5.22, 28.39], [1.73, 5.18, 6.56], [3.45, 6.91, 6.59], [0.0, 3.46, 8.94], [1.72, 5.18, 8.92], [1.73, 5.18, 11.39], [-3.46, 6.91, 11.39], [-3.46, 10.37, 13.83], [1.73, 5.18, 13.83], [1.73, 5.18, 16.28], [0.0, 6.91, 16.28], [0.0, 3.46, 18.72], [1.73, 5.18, 18.72], [1.73, 5.18, 21.16], [-3.46, 6.91, 21.16], [0.0, 3.46, 23.61], [1.73, 5.18, 23.61], [1.73, 5.25, 26.08], [0.0, 6.9, 26.02], [0.01, 3.45, 28.36], [1.73, 5.13, 28.45], [-1.73, 1.73, 6.56], [-0.0, 3.45, 6.59], [0.0, 6.91, 8.94], [-1.73, 1.73, 8.92], [-1.73, 1.73, 11.39], [3.46, 6.91, 11.39], [0.0, 3.46, 13.83], [-1.73, 1.73, 13.83], [-1.73, 1.73, 16.28], [-3.46, 3.46, 16.28], [0.0, 6.91, 18.72], [-1.73, 1.73, 18.72], [-1.73, 1.73, 21.16], [3.46, 6.91, 21.16], [0.0, 6.91, 23.61], [-1.73, 1.73, 23.61], [-1.73, 1.66, 26.08], [-3.46, 3.45, 26.06], [-0.04, 6.89, 28.74], [-1.74, 1.78, 28.48], [-5.63, 4.57, 49.35], [-2.18, 2.84, 49.2], [0.42, 3.71, 46.8], [2.15, 7.16, 46.8], [-5.63, 4.58, 46.87], [-5.63, 4.58, 44.25], [-2.17, 2.85, 44.25], [0.41, 3.71, 41.66], [2.15, 7.17, 41.66], [-5.63, 4.58, 41.66], [-5.63, 4.58, 39.07], [-2.17, 2.85, 39.07], [0.41, 3.71, 36.47], [2.15, 7.17, 36.47], [-5.63, 4.58, 36.47], [-5.83, 4.48, 33.83], [-2.27, 3.06, 34.13], [-1.68, 1.6, 31.24], [1.75, 5.11, 31.2], [-6.83, 3.45, 30.96], [-0.45, 6.3, 49.35], [-3.91, 8.03, 49.2], [-1.31, 8.9, 46.8], [-3.03, 5.44, 46.8], [-0.44, 6.3, 46.87], [-0.45, 6.31, 44.25], [-3.9, 8.03, 44.25], [-1.32, 8.9, 41.66], [-3.03, 5.44, 41.66], [-0.44, 6.31, 41.66], [-0.45, 6.31, 39.07], [-3.9, 8.03, 39.07], [-1.32, 8.9, 36.47], [-3.03, 5.44, 36.47], [-0.44, 6.31, 36.47], [-0.3, 6.41, 33.91], [-3.77, 7.84, 34.16], [-1.45, 8.94, 31.36], [-2.22, 5.37, 31.17], [-0.17, 6.75, 31.04]], "largest_force_eV_per_A": 0.032}, "notes_on_the_results": {"warnings": ["The slab of K₃OI carries a field, by which its levels are put 0.14 eV lower at the interface than in its middle. The values are less sure for that.", "The joined cell has rearranged, moving an atom of K in K₃OI by 3.0 Å, and another search could end elsewhere.", "The crystals have begun to react or mix, and the values include that. These atoms have lost at least half of their shortest bonds to their own crystal, and are bonded to the other: 1 K of K₃OI (from O to N)."]}, "run_times": ["structure search with the learned potential PET-MAD and D3 (140 atoms): 139 s on 16 vCPUs (AMD EPYC).", "r²SCAN+rVV10 potentials and edges of a bulk crystal in our DFT code, 2 runs (2 to 5 atoms): 4 to 9 s each on 16 vCPUs (AMD EPYC).", "HSE06 band edges of a bulk crystal in our DFT code, 2 runs (2 to 5 atoms): 5 to 16 s each on 16 vCPUs (AMD EPYC, Intel Xeon).", "r²SCAN+rVV10 relaxation of a slab in our DFT code, 5 runs (40 to 140 atoms): 22 to 922 s each on 16 vCPUs (Intel Xeon).", "r²SCAN+rVV10 single point of a slab in our DFT code, 5 runs (40 to 140 atoms): 37 to 532 s each on 16 vCPUs (AMD EPYC, Intel Xeon)."]}